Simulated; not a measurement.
{"material": "P6₃mc MoN(10-10) on P-3m1 CaMg₂Bi₂(0001)", "family": "metals on semiconductors and insulators", "design": {"substrate": "CaMg2Bi2", "film": "MoN", "fit": 1}, "method": "One abrupt interface between two stoichiometric slabs in vacuum, at 0 K, with the film strained to the substrate. Indices are on the axes of each space group's standard setting. Each crystal was relaxed beforehand in r²SCAN+rVV10 in VASP. The learned potential PET-MAD ranked its faces and endings, and with D3 chose the arrangement, and but for magnetic metals and some other magnets set the film's thinning and inner displacements and each slab's far face, which DFT holds as they are. r²SCAN+rVV10 in our DFT code (PAW, 480 eV, dipole correction) relaxed up to 6 Å on each side of the interface, and the same atoms of each slab alone, for up to three pairs of endings. The values are those of the pair with the highest work of separation less the cost of its two cuts, which is the potential's less what the bare slabs gain in DFT. Band edges are those of the unstrained bulk crystals in HSE06, plus any spin–orbit shift, lined up by the atoms' potentials in each slab's middle, and followed to the interface along any field there. The spin–orbit shifts of CaMg₂Bi₂ are HSE06's own, on that build. They're how far the whole zone's edges move, against the mean potential, when the coupling is turned on.", "check_against_measurements": {"summary": "The barriers were compared with published measurements on 249 pairs, whatever face was measured and with a pair's two barriers related by its measured gap, and were 0.45 eV off for electrons and 0.53 for holes (root mean square), with the largest misses on wide gaps. Their differences between two substrates under one metal beat predicting none, though for electrons only narrowly without the gaps of over 5 eV, but those between two metals on one substrate didn't: they were 0.44 eV off against 0.38, though 70% of those measured at 0.2 eV or more had the right sign. The works were compared with those of 62 pairs, mostly from liquid drops on ceramics or glass and then raised by 28% (the median by which the solid metals' calculated surface energies exceed their liquids' measured surface tensions), and were 0.76 J/m² too high on average, most of all on nitrides, SiC and diamond, and their differences were worse than predicting none (1.04 against 0.54 J/m²). The dipole is unchecked. Where two metals' barriers were calculated to differ by 0.65 eV or more, the measured difference was typically a third of that, so a ranking of metals is the calculation's, and may not hold in real contacts. The 25 electron barriers that were calculated at 0.6 eV or less, with 1.5 eV or more for holes, were 0.5 eV too low on average. About a fifth of the library was added after this comparison: most of its magnets, ordered alloys and semimetals, every crystal of over 24 atoms, and those with Pr, Nd or a noble gas. Eleven electron barriers with those metals, seven of them Cr's, were then 0.77 eV off, or 0.43 without Cr on BN, which was 2.2 eV too low. Three more were stopped unfinished.", "properties": {"electron barrier": {"bar": "missed, with an error in a change of substrate of 0.63 eV, against a bar of 0.40 and 1.31 for predicting no change", "least_change_taken_as_resolved": "0.65 eV"}, "hole barrier": {"bar": "missed, with an error in a change of substrate of 0.80 eV, against a bar of 0.40 and 1.71 for predicting no change", "least_change_taken_as_resolved": "0.8 eV"}}, "failed": {"a barrier's change between two metals on one substrate": "an error of 0.44 eV, against a bar of 0.40 and 0.38 for predicting no change", "work of separation": "an error in a change of 1.04 J/m², against a bar of 0.45 and 0.54 for predicting no change"}}, "known_limit": "Against measurements of liquid metals on crystals with a gap, this method's works of separation did worse than predicting no change. They are those of ideal, clean faces, and can be many times the measured ones, above all on diamond, SiC and nitrides.", "warnings": ["Nothing tests how far the two crystals would react in time, or whether this interface could be grown. Other faces, endings or oxygen contents can give very different values."], "caution": "Some of these results are doubtful; see the notes after them.", "substrate": {"formula": "CaMg2Bi2", "space_group": "P-3m1", "lattice_lengths_A": [4.734, 4.734, 7.651], "face": "(0001)", "cells_in_the_ending": 1, "outer_planes_before_relaxing": "Mg, Bi at 1.0 Å, Ca at 2.8 Å", "on_the_relaxed_bare_face": "each element's outermost atom lies at a depth of 0.0 Å for Mg, 0.6 Å for Bi and 2.6 Å for Ca", "hse06_gap_eV": 0.5, "r2scan_rvv10_gap_without_spin_orbit_coupling_eV": 1.05, "spin_orbit_coupling_included": true, "bare_ionisation_energy_eV": 3.22, "bare_electron_affinity_eV": 2.72}, "film": {"formula": "MoN", "space_group": "P6_3mc", "lattice_lengths_A": [5.733, 5.733, 5.637], "face": "(10-10)", "cells_in_the_ending": 1, "outer_planes_before_relaxing": "N₂, Mo₄ at 0.8 Å, N₂ at 1.7 Å, N₂ at 2.5 Å", "on_the_relaxed_bare_face": "each element's outermost atom lies at a depth of 0.0 Å for N and 0.8 Å for Mo", "note": "The lattice lengths are the unstrained crystal's, and the bare levels the strained film's.", "bare_work_function_eV": null}, "fit": "3 cells of MoN(10-10) on 5 of CaMg₂Bi₂(0001), with [1-213] along [1-100], in 97.0 Å² and 219 atoms; the film is strained by +2.2% and −2.0% in the plane and +0.5% along its normal", "values": {"electron_barrier_eV": null, "hole_barrier_eV": null, "work_of_separation_J_per_m2": null, "shortest_distance_across_A": 2.03, "interface_dipole_eV": null}, "standard_errors": {"electron_barrier_eV": null, "hole_barrier_eV": null, "interface_dipole_eV": null}, "definitions": {"electron_barrier_eV": "The substrate's conduction edge less the Fermi level.", "hole_barrier_eV": "The Fermi level less the substrate's valence edge.", "work_of_separation_J_per_m2": "The energy to part the interface into two relaxed slabs, with the film still strained.", "shortest_distance_across_A": "The shortest distance between an atom of the substrate and one of the film.", "interface_dipole_eV": "How far joining raises the film's levels against the substrate's, from where a common vacuum level puts them.", "standard_errors": "Rough allowances for tied endings, a field in a slab, charge in r²SCAN's bands or a semimetal's gap on the k-mesh. They aren't statistical, and leave out the method's own error."}, "search": ["CaMg₂Bi₂ ends, before relaxing and in one cell of its face, in Mg, Bi at 1.0 Å, Ca at 2.8 Å", "MoN ends, before relaxing and in one cell of its face, in N₂, Mo₄ at 0.8 Å, N₂ at 1.7 Å, N₂ at 2.5 Å"], "other_endings": null, "bonding": "shortest distance across 2.03 Å (N–Mg, the film's atom first); contacts within 1.17 times their covalent radii and 0.7 Å of both atoms' shortest: N–Mg 5.2 per nm² at 2.03–2.24 Å, Mo–Mg 2.1 per nm² at 2.98–3.15 Å, Mo–Bi 5.2 per nm² at 3.10–3.43 Å", "structure": {"cell_A": [[0.0, 8.2, 0.0], [-11.835, -4.1, 0.0], [0.0, 0.0, 50.4]], "symbols": "Mg Bi Ca Bi Mg Mg Bi Ca Bi Mg Mg Bi Ca Bi Mg Mg Bi Ca Bi Mg Mg Bi Ca Bi Mg Mg Bi Ca Bi Mg Mg Bi Ca Bi Mg Mg Bi Ca Bi Mg Mg Bi Ca Bi Mg Mg Bi Ca Bi Mg Mg Bi Ca Bi Mg Mg Bi Ca Bi Mg Mg Bi Ca Bi Mg Mg Bi Ca Bi Mg Mg Bi Ca Bi Mg N N Mo Mo Mo Mo N N N N Mo Mo Mo Mo N N N N Mo Mo Mo Mo N N N N Mo Mo Mo Mo N N N N Mo Mo Mo Mo N N N N Mo Mo Mo Mo N N N N Mo Mo Mo Mo N N N N Mo Mo Mo Mo N N N N Mo Mo Mo Mo N N N N Mo Mo Mo Mo N N N N Mo Mo Mo Mo N N N N Mo Mo Mo Mo N N N N Mo Mo Mo Mo N N N N Mo Mo Mo Mo N N N N Mo Mo Mo Mo N N N N Mo Mo Mo Mo N N N N Mo Mo Mo Mo N N N N Mo Mo Mo Mo N N", "substrate_atoms": 75, "positions_from_the_learned_potential_A": [[-7.1, 1.37, 7.07], [-9.47, 2.74, 7.69], [-9.46, 0.0, 9.66], [-7.1, 1.37, 11.52], [-9.47, 2.73, 12.51], [-7.1, 1.37, 14.48], [-9.47, 2.73, 15.48], [-9.47, -0.0, 17.32], [-7.1, 1.37, 19.17], [-9.47, 2.73, 20.16], [-7.1, 1.37, 22.13], [-9.47, 2.7, 23.21], [-9.49, -0.07, 25.21], [-6.94, 1.19, 27.34], [-9.51, 2.55, 27.65], [-2.37, 1.37, 7.07], [-4.73, 2.74, 7.69], [-4.73, 0.0, 9.66], [-2.37, 1.37, 11.52], [-4.73, 2.73, 12.51], [-2.37, 1.37, 14.48], [-4.73, 2.73, 15.48], [-4.73, -0.0, 17.32], [-2.37, 1.37, 19.17], [-4.73, 2.73, 20.16], [-2.37, 1.37, 22.13], [-4.76, 2.75, 23.08], [-4.85, 0.03, 24.87], [-2.43, 1.48, 26.22], [-4.51, 2.82, 27.63], [-4.74, 5.47, 7.07], [-7.1, -1.36, 7.69], [-7.1, 4.1, 9.66], [-4.73, 5.47, 11.52], [-7.1, -1.37, 12.51], [-4.73, 5.47, 14.48], [-7.1, -1.37, 15.48], [-7.1, 4.1, 17.32], [-4.73, 5.47, 19.17], [-7.1, -1.37, 20.16], [-4.73, 5.47, 22.13], [-7.16, -1.38, 23.17], [-7.1, 4.01, 25.04], [-4.58, 5.38, 26.37], [-6.66, -1.66, 27.72], [-9.47, -2.73, 7.07], [-11.83, -1.36, 7.69], [-11.83, 4.1, 9.66], [-9.47, -2.73, 11.52], [-11.84, -1.37, 12.51], [-9.47, -2.73, 14.48], [-11.84, -1.37, 15.48], [0.0, 0.0, 17.32], [-9.47, -2.73, 19.17], [-11.84, -1.37, 20.16], [-9.47, -2.73, 22.13], [-11.77, -1.36, 23.14], [-11.81, 4.09, 25.03], [-9.57, -2.71, 27.55], [-0.49, 2.83, 27.84], [-0.0, 5.47, 7.07], [-2.37, 6.84, 7.69], [-2.36, 4.1, 9.66], [-11.84, 1.37, 11.52], [-2.37, 6.83, 12.51], [-11.84, 1.37, 14.48], [-2.37, 6.83, 15.48], [-2.37, 4.1, 17.32], [-11.84, 1.37, 19.17], [-2.37, 6.83, 20.16], [-11.84, 1.37, 22.13], [-2.35, 6.87, 23.07], [-2.24, 4.2, 24.81], [-0.35, 5.72, 27.12], [-2.84, -0.9, 27.63], [-2.63, 5.03, 43.33], [-0.61, 7.04, 43.31], [-2.67, 3.11, 42.6], [-0.74, 5.07, 42.55], [-2.56, 7.03, 42.55], [-0.62, 0.88, 42.54], [-0.64, 2.96, 42.06], [-10.52, 0.92, 42.09], [-1.65, 6.04, 41.0], [-3.57, 3.95, 41.01], [-9.52, -0.05, 40.3], [-11.55, -2.17, 40.29], [-1.59, 4.01, 40.16], [-11.52, 1.89, 40.16], [-11.43, -0.17, 39.38], [-1.61, 1.92, 39.38], [-0.71, 7.12, 38.6], [-2.68, 5.06, 38.58], [-0.64, 5.04, 37.86], [-2.67, 2.99, 37.86], [-4.64, 5.04, 37.58], [-10.5, -1.1, 37.59], [-10.59, 1.0, 36.86], [-0.72, 3.03, 36.88], [-11.46, 3.95, 36.08], [-1.53, 5.96, 36.08], [-11.44, -2.13, 35.37], [-9.54, -0.16, 35.35], [-11.44, 1.96, 35.09], [-1.65, 3.93, 35.1], [-9.43, 1.86, 34.38], [-11.47, -0.12, 34.38], [-2.65, 5.06, 33.58], [-0.72, 7.13, 33.57], [-2.64, 2.94, 32.81], [-0.63, 5.08, 32.77], [-2.65, 7.02, 32.64], [-0.59, 0.92, 32.66], [-0.69, 3.01, 31.96], [-10.5, 0.92, 31.94], [-1.67, 6.07, 30.97], [-3.52, 3.94, 31.02], [-9.48, -0.02, 30.42], [-11.55, -2.22, 30.45], [-1.48, 4.02, 30.35], [-11.54, 1.74, 30.23], [-11.38, -0.29, 29.61], [-1.59, 2.0, 29.58], [-10.52, -3.17, 43.33], [-8.5, -1.16, 43.31], [-10.56, 3.11, 42.6], [-8.63, 5.07, 42.55], [-10.45, -1.17, 42.55], [-8.51, 0.88, 42.54], [-8.53, 2.96, 42.06], [-6.58, 5.02, 42.09], [-9.54, -2.16, 41.0], [-11.46, 3.95, 41.01], [-5.57, 4.05, 40.3], [-7.6, 1.93, 40.29], [-9.48, 4.01, 40.16], [-7.57, -2.21, 40.16], [-7.49, 3.93, 39.38], [-9.51, 1.92, 39.38], [-8.6, -1.08, 38.6], [-10.57, -3.14, 38.58], [-8.53, 5.04, 37.86], [-10.56, 2.99, 37.86], [-0.69, 0.94, 37.58], [-6.56, 3.0, 37.59], [-6.64, 5.1, 36.86], [-8.61, 3.03, 36.88], [-7.51, -0.15, 36.08], [-9.42, -2.24, 36.08], [-7.49, 1.97, 35.37], [-5.59, 3.94, 35.35], [-7.49, -2.14, 35.09], [-9.54, 3.93, 35.1], [-5.48, 5.97, 34.38], [-7.52, 3.96, 34.39], [-10.54, -3.15, 33.6], [-8.6, -1.05, 33.59], [-10.53, 2.93, 32.81], [-8.52, 5.06, 32.81], [-10.52, -1.16, 32.69], [-8.47, 0.95, 32.63], [-8.58, 3.0, 31.94], [-6.56, 5.04, 31.97], [-9.52, -2.12, 31.08], [-11.42, 3.9, 31.01], [-5.53, 4.07, 30.38], [-7.62, 1.91, 30.35], [-9.38, 4.06, 30.29], [-7.6, -2.35, 30.36], [-7.43, 3.9, 29.62], [-9.57, 2.0, 29.62], [-6.57, 0.93, 43.33], [-4.56, 2.94, 43.31], [-6.62, -0.99, 42.6], [-4.69, 0.97, 42.55], [-6.5, 2.93, 42.55], [-4.56, 4.98, 42.54], [-4.59, -1.14, 42.06], [-2.63, 0.92, 42.09], [-5.59, 1.94, 41.0], [-7.52, -0.15, 41.01], [-1.63, -0.05, 40.3], [-3.66, 6.03, 40.29], [-5.54, -0.09, 40.16], [-3.63, 1.89, 40.16], [-3.54, -0.17, 39.38], [-5.56, 6.02, 39.38], [-4.66, 3.02, 38.6], [-6.62, 0.96, 38.58], [-4.59, 0.94, 37.86], [-6.61, -1.11, 37.86], [-8.58, 0.94, 37.58], [-2.61, 7.1, 37.59], [-2.7, 1.0, 36.86], [-4.67, -1.07, 36.88], [-3.57, 3.95, 36.08], [-5.47, 1.86, 36.08], [-3.55, 6.07, 35.37], [-1.65, -0.16, 35.35], [-3.55, 1.96, 35.09], [-5.59, -0.17, 35.1], [-1.54, 1.86, 34.38], [-3.57, -0.13, 34.37], [-6.58, 0.97, 33.58], [-4.66, 3.06, 33.58], [-6.59, -1.15, 32.83], [-4.56, 0.99, 32.77], [-6.58, 2.92, 32.65], [-4.53, 5.05, 32.64], [-4.66, -1.03, 31.89], [-2.59, 0.91, 31.96], [-5.57, 1.99, 31.01], [-7.47, -0.16, 31.02], [-1.58, -0.01, 30.42], [-3.74, 6.0, 30.39], [-5.43, -0.0, 30.22], [-3.61, 1.81, 30.29], [-3.47, -0.23, 29.52], [-5.7, 6.16, 29.59]], "relaxed_positions_A": [[-7.1, 1.37, 7.07], [-9.47, 2.74, 7.69], [-9.46, 0.0, 9.66], [-7.1, 1.37, 11.52], [-9.47, 2.73, 12.51], [-7.1, 1.37, 14.48], [-9.47, 2.73, 15.48], [-9.47, 0.0, 17.32], [-7.1, 1.37, 19.17], [-9.47, 2.73, 20.16], [-7.1, 1.37, 22.13], [-9.47, 2.71, 23.23], [-9.47, -0.03, 25.18], [-6.93, 1.17, 27.25], [-9.45, 2.56, 27.71], [-2.37, 1.37, 7.07], [-4.73, 2.74, 7.69], [-4.73, 0.0, 9.66], [-2.37, 1.37, 11.52], [-4.73, 2.73, 12.51], [-2.37, 1.37, 14.48], [-4.73, 2.73, 15.48], [-4.73, 0.0, 17.32], [-2.37, 1.37, 19.17], [-4.73, 2.73, 20.16], [-2.37, 1.37, 22.13], [-4.75, 2.75, 23.07], [-4.82, 0.03, 24.84], [-2.43, 1.54, 26.22], [-4.52, 2.84, 27.67], [-4.74, 5.47, 7.07], [-7.1, -1.36, 7.69], [-7.1, 4.1, 9.66], [-4.73, 5.47, 11.52], [-7.1, -1.37, 12.51], [-4.73, 5.47, 14.48], [-7.1, -1.37, 15.48], [-7.1, 4.1, 17.32], [-4.73, 5.47, 19.17], [-7.1, -1.37, 20.16], [-4.73, 5.47, 22.13], [-7.16, -1.39, 23.17], [-7.05, 4.0, 25.02], [-4.57, 5.4, 26.37], [-6.62, -1.67, 27.77], [-9.47, -2.73, 7.07], [-11.83, -1.36, 7.69], [-11.83, 4.1, 9.66], [-9.47, -2.73, 11.52], [-11.84, -1.37, 12.51], [-9.47, -2.73, 14.48], [-11.84, -1.37, 15.48], [0.0, 0.0, 17.32], [-9.47, -2.73, 19.17], [-11.84, -1.37, 20.16], [-9.47, -2.73, 22.13], [-11.76, -1.36, 23.13], [-11.86, 4.13, 25.0], [-9.56, -2.62, 27.71], [-0.51, 2.89, 27.88], [-0.0, 5.47, 7.07], [-2.37, 6.84, 7.69], [-2.36, 4.1, 9.66], [-11.84, 1.37, 11.52], [-2.37, 6.83, 12.51], [-11.84, 1.37, 14.48], [-2.37, 6.83, 15.48], [-2.37, 4.1, 17.32], [-11.84, 1.37, 19.17], [-2.37, 6.83, 20.16], [-11.84, 1.37, 22.13], [-2.35, 6.87, 23.06], [-2.22, 4.22, 24.8], [-0.38, 5.86, 27.22], [-2.92, -0.81, 27.64], [-2.65, 5.01, 43.36], [-0.63, 7.02, 43.34], [-2.69, 3.1, 42.63], [-0.76, 5.05, 42.59], [-2.58, 7.01, 42.58], [-0.64, 0.86, 42.57], [-0.66, 2.94, 42.09], [-10.54, 0.91, 42.13], [-1.66, 6.03, 41.04], [-3.59, 3.94, 41.05], [-9.54, -0.07, 40.33], [-11.57, -2.19, 40.33], [-1.61, 3.99, 40.2], [-11.54, 1.87, 40.2], [-11.45, -0.19, 39.41], [-1.63, 1.9, 39.41], [-0.73, 7.11, 38.63], [-2.7, 5.05, 38.61], [-0.66, 5.03, 37.89], [-2.69, 2.97, 37.9], [-4.66, 5.02, 37.62], [-10.52, -1.12, 37.62], [-10.61, 0.98, 36.89], [-0.74, 3.01, 36.92], [-11.48, 3.94, 36.12], [-1.55, 5.94, 36.11], [-11.46, -2.15, 35.4], [-9.56, -0.18, 35.39], [-11.46, 1.95, 35.12], [-1.67, 3.92, 35.13], [-9.45, 1.84, 34.39], [-11.48, -0.14, 34.43], [-2.66, 5.02, 33.63], [-0.73, 7.1, 33.61], [-2.67, 2.88, 32.8], [-0.62, 5.0, 32.84], [-2.63, 6.97, 32.67], [-0.6, 0.89, 32.69], [-0.7, 2.97, 32.0], [-10.52, 0.88, 31.98], [-1.69, 6.06, 30.97], [-3.54, 3.9, 31.01], [-9.53, -0.09, 30.46], [-11.54, -2.22, 30.49], [-1.5, 4.0, 30.43], [-11.55, 1.73, 30.29], [-11.44, -0.29, 29.6], [-1.59, 1.96, 29.61], [-10.54, -3.19, 43.36], [-8.52, -1.18, 43.34], [-10.58, 3.1, 42.63], [-8.65, 5.05, 42.59], [-10.47, -1.19, 42.58], [-8.53, 0.86, 42.57], [-8.55, 2.94, 42.09], [-6.6, 5.01, 42.13], [-9.55, -2.17, 41.04], [-11.48, 3.94, 41.05], [-5.59, 4.03, 40.33], [-7.62, 1.91, 40.33], [-9.5, 3.99, 40.2], [-7.59, -2.23, 40.2], [-7.51, 3.91, 39.41], [-9.52, 1.9, 39.41], [-8.62, -1.09, 38.63], [-10.59, -3.15, 38.61], [-8.55, 5.03, 37.89], [-10.58, 2.97, 37.9], [-0.71, 0.92, 37.62], [-6.58, 2.98, 37.62], [-6.66, 5.08, 36.89], [-8.63, 3.01, 36.92], [-7.53, -0.16, 36.12], [-9.44, -2.26, 36.11], [-7.51, 1.95, 35.4], [-5.61, 3.92, 35.39], [-7.51, -2.15, 35.12], [-9.56, 3.92, 35.13], [-5.5, 5.96, 34.4], [-7.52, 3.94, 34.42], [-10.56, -3.17, 33.64], [-8.61, -1.09, 33.61], [-10.55, 2.89, 32.77], [-8.52, 4.97, 32.84], [-10.52, -1.21, 32.71], [-8.49, 0.9, 32.64], [-8.57, 2.94, 31.98], [-6.58, 5.0, 32.02], [-9.54, -2.16, 31.1], [-11.46, 3.88, 30.95], [-5.55, 4.0, 30.42], [-7.61, 1.91, 30.41], [-9.42, 4.0, 30.38], [-7.61, -2.4, 30.39], [-7.48, 3.87, 29.66], [-9.56, 1.94, 29.64], [-6.59, 0.91, 43.36], [-4.58, 2.92, 43.34], [-6.64, -1.0, 42.63], [-4.71, 0.95, 42.59], [-6.52, 2.91, 42.58], [-4.58, 4.96, 42.57], [-4.61, -1.16, 42.09], [-2.65, 0.91, 42.13], [-5.61, 1.93, 41.04], [-7.54, -0.16, 41.05], [-1.65, -0.07, 40.33], [-3.68, 6.01, 40.33], [-5.56, -0.1, 40.2], [-3.65, 1.87, 40.2], [-3.56, -0.19, 39.41], [-5.58, 6.0, 39.41], [-4.68, 3.01, 38.63], [-6.64, 0.95, 38.61], [-4.61, 0.93, 37.89], [-6.63, -1.13, 37.9], [-8.6, 0.92, 37.62], [-2.63, 7.08, 37.62], [-2.72, 0.98, 36.89], [-4.69, -1.09, 36.92], [-3.59, 3.94, 36.12], [-5.49, 1.84, 36.11], [-3.57, 6.05, 35.4], [-1.67, -0.18, 35.39], [-3.57, 1.95, 35.12], [-5.61, -0.18, 35.13], [-1.56, 1.84, 34.41], [-3.59, -0.15, 34.42], [-6.62, 0.95, 33.62], [-4.68, 3.02, 33.61], [-6.6, -1.18, 32.79], [-4.56, 0.89, 32.81], [-6.56, 2.89, 32.67], [-4.55, 5.01, 32.68], [-4.63, -1.12, 31.93], [-2.6, 0.85, 32.02], [-5.59, 1.95, 31.02], [-7.5, -0.2, 30.97], [-1.63, -0.04, 30.46], [-3.74, 5.97, 30.42], [-5.45, -0.07, 30.33], [-3.65, 1.8, 30.32], [-3.52, -0.23, 29.53], [-5.69, 6.09, 29.61]], "largest_force_eV_per_A": 0.042}, "notes_on_the_results": {"warnings": ["The comparison with measurements had no search of the whole zone, and took every spin–orbit shift from r²SCAN, so it doesn't test how the edges of CaMg₂Bi₂ are found here.", "Another pair of endings ties with the first, in this ranking or in the potential's alone, so its values could have come first."], "why_null": "Values of bare_work_function_eV, work_of_separation_J_per_m2, interface_dipole_eV, other_endings, electron_barrier_eV and hole_barrier_eV that aren't known to be sound are left out."}, "run_times": ["structure search with the learned potential PET-MAD and D3 (219 atoms): 647 s on 16 vCPUs (AMD EPYC).", "r²SCAN+rVV10 potentials and edges of a bulk crystal in our DFT code (5 atoms): 5 s on 16 vCPUs (AMD EPYC).", "HSE06 band edges of a bulk crystal in our DFT code (5 atoms): 15 s on 16 vCPUs (AMD EPYC).", "r²SCAN+rVV10 relaxation of a slab in our DFT code, 5 runs (75 to 219 atoms): 68 to 1,305 s each on 16 vCPUs (AMD EPYC, Intel Xeon).", "r²SCAN+rVV10 single point of a slab in our DFT code, 2 runs (219 atoms): 351 to 361 s each on 60 vCPUs (Intel Xeon).", "r²SCAN+rVV10 single point of a slab in our DFT code, 3 runs (75 to 144 atoms): 90 to 245 s each on 16 vCPUs (AMD EPYC).", "HSE06 band edges of CaMg₂Bi₂, at listed points and over the zone, in our DFT code (5 atoms): 13 s on 16 vCPUs (AMD EPYC).", "HSE06 band edges of CaMg₂Bi₂ over the zone, without and with spin–orbit coupling, each started from r²SCAN, in our DFT code (5 atoms): 109 s on 16 vCPUs (Intel Xeon)."]}